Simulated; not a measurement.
{"formula": "CaPd4Si12", "space_group": "Im-3", "property": "Bader charges", "method": {"name": "r²SCAN, with Bader's analysis of the density", "program": "our DFT code", "known_error": "In our tests on over 100 crystals, our DFT code's and VASP's mean charges of an element differed by 0.01 e in the median, and by about 0.3 e at most, in perchlorates, where our DFT code's match a calculation with all the electrons."}, "notes": ["A Bader charge is not an oxidation state: in a salt it's usually smaller, and in an alloy it also counts how the atoms share the space.", "Our own script averages the atoms' charges, and gives any maximum of the density on a bond between two like atoms of a non-metal or metalloid to those atoms.", "Electrons between the atoms, as in an electride, count as an atom's unless the density has a maximum there."], "structure": {"cell": {"a": 8.361}, "sites": [["Ca", "2a", 0, 0, 0], ["Pd", "8c", 0.25, 0.25, 0.25], ["Si", "24g", 0, 0.1481, 0.3581]], "relaxed_in": "r²SCAN", "starting_structure": "a guess, made by putting other elements into a known structure and scaling its cell"}, "values": {"mean_charges_e": {"Ca": 1.44, "Pd": -1.12, "Si": 0.25}, "mean_basin_volumes_Å3": {"Ca": 13.9, "Pd": 20.3, "Si": 16.4}}, "ground_state": {"method": "r²SCAN", "program": "our DFT code", "energy_above_hull_meV_per_atom": 220, "magnetic_order": "none"}, "run_times": {"this_property": ["Our DFT code, r²SCAN single point with Bader charges (17 atoms, 7×7×7 k-mesh): 21 s on 4 vCPUs (AMD EPYC)."]}}